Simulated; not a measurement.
{"material": "F-43m ScNiSb(100) on Pnma MoO₃(100)", "family": "junctions of semiconductors and insulators", "design": {"substrate": "MoO3", "film": "ScNiSb", "fit": 1}, "method": "One abrupt interface between two stoichiometric slabs in vacuum, at 0 K, with the film strained to the substrate. Indices are on the axes of each space group's standard setting. Each crystal was relaxed beforehand in r²SCAN+rVV10 in VASP. The learned potential PET-MAD ranked its faces and endings, and with D3 chose the arrangement, and but for magnetic metals and some other magnets set the film's thinning and inner displacements and each slab's far face, which DFT holds as they are. r²SCAN+rVV10 in our DFT code (PAW, 480 eV, dipole correction) relaxed up to 6 Å on each side of the interface, and the same atoms of each slab alone, for up to three pairs of endings. The values are those of the pair with the highest work of separation less the cost of its two cuts, which is the potential's less what the bare slabs gain in DFT. A further search with PET-MAD and D3 then tried the film's other turns and mirror images, with the endings that had ranked first. The best placing of each was relaxed in the same way. They're ranked against single points of the first search's leading pair on that build, whose relaxed bare substrate they use where they share it. Another orientation is ranked by its joined cell's energy, as far as that holds with and without the change in the bare film's. A lead of under 0.05 J/m² counts as a tie, or under 0.2 where a cell has rearranged. Band edges are those of the unstrained bulk crystals in HSE06, plus any spin–orbit shift, lined up by the atoms' potentials in each slab's middle, and followed to the interface along any field there. The spin–orbit shifts of MoO₃ and ScNiSb are from r²SCAN in VASP.", "check_against_measurements": {"summary": "The valence offsets were compared with published measurements on 103 pairs, whatever face was measured, and the conduction offsets on 40, many of them derived from measured gaps. They were 0.91 and 0.93 eV off (root mean square). Half of the valence offsets were within 0.38 eV, but 19 missed by over 1 eV, and the worst by 3.9 eV. Sorted afterwards, those with a face that is said to be made neutral by a partly filled plane, or with a warning of a field, did no better than predicting no change, and those with a gap of over 6 eV were about 1.2 eV off. The work and the dipole are unchecked. About a fifth of the library was added after this comparison: most of its magnets, ordered alloys and semimetals, every crystal of over 24 atoms, and those with Pr, Nd or a noble gas.", "properties": {"valence offset": {"bar": "missed, with a mean error in a change of 0.92 eV, against a bar of 0.35 and 1.76 for predicting no change", "least_change_taken_as_resolved": "0.95 eV"}, "conduction offset": {"bar": "missed, with a mean error in a change of 0.70 eV, against a bar of 0.35 and 1.42 for predicting no change", "least_change_taken_as_resolved": "0.95 eV"}}}, "known_limit": "Our DFT code often warns that a k-mesh, which is shifted off Γ, lacks the crystal's symmetry. For 107 bulk crystals with that warning, the HSE06 gaps were within 0.1 eV of VASP's. Its effect on the slabs is untested.", "warnings": ["Nothing tests how far the two crystals would react in time, or whether this interface could be grown. Other faces, endings or oxygen contents can give very different values."], "caution": "Some of these results are doubtful; see the notes after them.", "substrate": {"formula": "MoO3", "space_group": "Pnma", "lattice_lengths_A": [13.616, 3.687, 3.901], "face": "(100)", "cells_in_the_ending": 1, "outer_planes_before_relaxing": "O, MoO at 1.8 Å, O at 2.2 Å", "on_the_relaxed_bare_face": "each element's outermost atom lies at a depth of 0.0 Å for O and 1.7 Å for Mo", "hse06_gap_eV": 3.2, "r2scan_rvv10_gap_without_spin_orbit_coupling_eV": 2.24, "spin_orbit_coupling_included": true, "bare_ionisation_energy_eV": 9.5, "bare_electron_affinity_eV": 6.29}, "film": {"formula": "ScNiSb", "space_group": "F-43m", "lattice_lengths_A": [6.066, 6.066, 6.066], "face": "(100)", "cells_in_the_ending": 2, "outer_planes_before_relaxing": "Ni, Sc₂Sb₂ at 1.5 Å", "on_the_relaxed_bare_face": "each element's outermost atom lies at a depth of 0.0 Å for Ni, 1.1 Å for Sb and 1.3 Å for Sc", "note": "The lattice lengths are the unstrained crystal's, and the bare levels the strained film's.", "hse06_gap_eV": 0.36, "r2scan_rvv10_gap_without_spin_orbit_coupling_eV": 0.35, "spin_orbit_coupling_included": true, "bare_ionisation_energy_eV": 3.84, "bare_electron_affinity_eV": 3.48}, "fit": "4 cells of ScNiSb(100) on 5 of MoO₃(100), with [011] along [02-1], in 71.9 Å² and 216 atoms; the film is strained by +1.7% and −3.9% in the plane and +0.9% along its normal", "values": {"valence_offset_eV": 2.95, "conduction_offset_eV": 0.1, "work_of_separation_J_per_m2": 1.65, "shortest_distance_across_A": 1.85, "interface_dipole_eV": -2.71, "alignment": "between types I and II, as the two conduction edges are nearly level"}, "standard_errors": {"work_of_separation_J_per_m2": 0.02, "valence_offset_eV": 0.05, "conduction_offset_eV": 0.05, "shortest_distance_across_A": 0.01}, "definitions": {"valence_offset_eV": "The film's valence edge less the substrate's.", "conduction_offset_eV": "The film's conduction edge less the substrate's.", "work_of_separation_J_per_m2": "The energy to part the interface into two relaxed slabs, with the film still strained.", "shortest_distance_across_A": "The shortest distance between an atom of the substrate and one of the film.", "interface_dipole_eV": "How far joining raises the film's levels against the substrate's, from where a common vacuum level puts them.", "standard_errors": "Rough allowances for tied endings, a field in a slab, charge in r²SCAN's bands or a semimetal's gap on the k-mesh. They aren't statistical, and leave out the method's own error."}, "search": ["the learned potential PET-MAD, with D3's dispersion, relaxed 32 placings in its first search and 32 more in its further one, and has a work of separation of 1.63 J/m² for the reported placing", "MoO₃ ends, before relaxing and in one cell of its face, in O, MoO at 1.8 Å, O at 2.2 Å", "ScNiSb(100) is made neutral by a partly filled outer plane, and ends, before relaxing and in 2 cells of its face, in Ni, Sc₂Sb₂ at 1.5 Å"], "other_endings": ["in the same functional, on the earlier build, with the film's [01-1] along the substrate's [02-1], which ranks 0.04 J/m² behind: valence offset +3.05 eV, conduction offset +0.21 eV, dipole −2.70 eV and work of separation 1.60 J/m², with Ni–O nearest across (its joined cell's furthest atom, of O, moved 0.64 Å; less sure, for a field in a slab and charge in r²SCAN's own bands)"], "bonding": "shortest distance across 1.85 Å (Ni–O, the film's atom first); contacts within 1.17 times their covalent radii and 0.7 Å of both atoms' shortest: Ni–O 5.6 per nm² at 1.85–2.02 Å, Sc–O 7.0 per nm² at 1.98–2.08 Å", "structure": {"cell_A": [[-7.374, 3.901, 0.0], [-3.687, -7.803, 0.0], [0.0, 0.0, 57.6]], "symbols": "O Mo O O O O Mo O O Mo O O O O Mo O O Mo O O O O Mo O O Mo O O O O Mo O O Mo O O O O Mo O O Mo O O O O Mo O O Mo O O O O Mo O O Mo O O O O Mo O O Mo O O O O Mo O O Mo O O O O Mo O O Mo O O O O Mo O O Mo O O O O Mo O O Mo O O O O Mo O O Mo O O O O Mo O O Mo O O O O Mo O Ni Sc Sb Sc Sb Ni Ni Sc Sb Sc Sb Ni Ni Sc Sb Sc Sb Ni Ni Sc Sb Sc Sb Ni Ni Sc Sb Sc Sb Ni Ni Sc Sb Sc Sb Ni Ni Sc Sb Sc Sb Ni Ni Sc Sb Sc Sb Ni Ni Sc Sb Sc Sb Ni Ni Sc Sb Sc Sb Ni Ni Sc Sb Sc Sb Ni Ni Sc Sb Sc Sb Ni Ni Sc Sb Sc Sb Ni Ni Sc Sb Sc Sb Ni Ni Sc Sb Sc Sb Ni Ni Sc Sb Sc Sb Ni", "substrate_atoms": 120, "positions_from_the_learned_potential_A": [[-6.45, -3.79, 6.5], [-6.45, -3.62, 8.16], [-6.46, -1.89, 8.38], [-4.61, -3.92, 8.7], [-6.46, 0.0, 10.54], [-4.61, -2.02, 10.84], [-4.61, -0.29, 11.07], [-4.61, -0.13, 12.73], [-6.45, -2.08, 13.33], [-6.45, -2.25, 14.99], [-6.45, -0.08, 15.21], [-4.61, -1.95, 15.52], [-6.45, -1.95, 17.34], [-4.61, -3.82, 17.65], [-4.61, -1.65, 17.87], [-4.61, -1.82, 19.54], [-6.45, -3.77, 20.13], [-6.43, -3.62, 21.8], [-6.47, -1.88, 22.04], [-4.6, -3.89, 22.34], [-6.52, -0.0, 24.35], [-4.61, -2.05, 24.78], [-4.6, -0.26, 24.67], [-5.03, 0.14, 26.48], [-6.45, 0.11, 6.5], [-6.45, 0.28, 8.16], [-6.46, 2.02, 8.38], [-4.61, -0.02, 8.7], [-10.14, -3.9, 10.54], [-4.61, 1.88, 10.84], [-8.3, -4.19, 11.07], [-8.3, -4.04, 12.73], [-6.45, 1.82, 13.33], [-6.45, 1.65, 14.99], [-10.14, -3.98, 15.21], [-4.61, 1.95, 15.52], [-6.45, 1.95, 17.34], [-4.61, 0.08, 17.65], [-4.61, 2.25, 17.87], [-4.61, 2.08, 19.54], [-6.45, 0.13, 20.13], [-6.48, 0.32, 21.78], [-6.42, 2.06, 22.04], [-4.67, -0.03, 22.46], [-10.07, -3.89, 24.65], [-4.55, 1.91, 24.56], [-8.22, -4.17, 24.64], [-7.65, -3.89, 26.39], [-2.77, -3.79, 6.5], [-2.77, -3.62, 8.16], [-2.77, -1.89, 8.38], [-8.3, -0.02, 8.7], [-2.77, 0.0, 10.54], [-8.3, 1.88, 10.84], [-0.92, -0.29, 11.07], [-0.92, -0.13, 12.73], [-2.77, -2.08, 13.33], [-2.77, -2.25, 14.99], [-2.77, -0.08, 15.21], [-8.3, 1.95, 15.52], [-2.77, -1.95, 17.34], [-8.3, 0.08, 17.65], [-0.92, -1.65, 17.87], [-0.92, -1.82, 19.54], [-2.77, -3.77, 20.13], [-2.76, -3.6, 21.78], [-2.76, -1.85, 22.0], [-8.28, 0.03, 22.42], [-2.82, -0.04, 24.04], [-8.22, 2.03, 24.22], [-0.93, -0.08, 24.5], [-1.49, -0.3, 26.3], [-2.77, 0.11, 6.5], [-2.77, 0.28, 8.16], [-6.46, -5.79, 8.38], [-0.93, -0.02, 8.7], [-6.46, -3.9, 10.54], [-4.61, -5.92, 10.84], [-4.61, -4.19, 11.07], [-4.61, -4.04, 12.73], [-6.45, -5.99, 13.33], [-6.45, -6.15, 14.99], [-6.45, -3.98, 15.21], [-4.61, -5.85, 15.52], [-6.45, -5.85, 17.34], [-0.92, 0.08, 17.65], [-4.61, -5.55, 17.87], [-4.61, -5.72, 19.54], [-2.77, 0.13, 20.13], [-2.8, 0.28, 21.8], [-6.52, -5.77, 22.04], [-0.89, 0.08, 22.38], [-6.37, -3.84, 24.13], [-4.62, -5.93, 24.42], [-4.56, -4.12, 24.64], [-4.29, -4.32, 26.38], [-10.14, -3.79, 6.5], [-10.14, -3.62, 8.16], [-2.77, -5.79, 8.38], [-8.3, -3.92, 8.7], [-2.77, -3.9, 10.54], [-8.3, -2.02, 10.84], [-8.3, -0.29, 11.07], [-8.3, -0.13, 12.73], [-10.14, -2.08, 13.33], [-10.14, -2.25, 14.99], [-2.77, -3.98, 15.21], [-8.3, -1.95, 15.52], [-2.77, -5.85, 17.34], [-8.3, -3.82, 17.65], [-8.3, -1.65, 17.87], [-8.3, -1.82, 19.54], [-10.14, -3.77, 20.13], [-10.12, -3.6, 21.78], [-2.72, -5.76, 22.03], [-8.32, -3.83, 22.57], [-2.79, -3.81, 24.06], [-8.51, -1.59, 25.35], [-8.33, 0.14, 24.75], [-8.53, 0.84, 26.38], [-5.21, -4.31, 51.1], [-6.12, -6.25, 49.82], [-7.13, -3.29, 49.92], [-9.83, -4.32, 49.81], [-5.14, 0.53, 49.92], [-7.98, -5.28, 48.32], [-6.13, -1.38, 48.32], [-5.21, 0.57, 46.84], [-9.82, -4.31, 46.79], [-7.06, -3.33, 46.84], [-7.98, -0.41, 46.79], [-5.22, -4.31, 45.32], [-8.9, -2.36, 45.32], [-7.98, -0.41, 43.79], [-7.06, -3.34, 43.77], [-9.83, -4.31, 43.79], [-5.22, 0.57, 43.77], [-7.98, -5.29, 42.26], [-6.14, -1.38, 42.26], [-3.37, -5.29, 40.73], [-9.83, -4.31, 40.71], [-7.06, -3.34, 40.73], [-6.14, -6.26, 40.71], [-5.22, -4.31, 39.2], [-8.9, -2.36, 39.2], [-6.14, -6.26, 37.67], [-7.06, -3.34, 37.65], [-9.83, -4.31, 37.67], [-3.37, -5.29, 37.65], [-7.98, -5.29, 36.14], [-6.14, -1.38, 36.14], [-3.37, -5.29, 34.61], [-9.83, -4.31, 34.59], [-7.06, -3.34, 34.61], [-7.98, -0.41, 34.59], [-5.22, -4.31, 33.08], [-8.9, -2.36, 33.08], [-7.99, -0.41, 31.61], [-7.05, -3.33, 31.52], [-4.27, -2.37, 31.59], [-3.39, -5.29, 31.49], [-8.01, -5.26, 30.08], [-6.1, -1.4, 30.09], [-3.56, -5.13, 28.14], [-9.85, -4.21, 28.58], [-6.88, -3.51, 28.25], [-8.02, -0.63, 28.64], [-8.81, -2.4, 27.01], [-7.06, 1.55, 51.1], [-7.96, -0.39, 49.82], [-1.6, -1.34, 49.92], [-4.3, -2.37, 49.81], [-3.29, -5.32, 49.92], [-2.45, -3.33, 48.32], [-4.29, -7.23, 48.32], [-3.37, -5.28, 46.84], [-4.29, -2.36, 46.79], [-1.53, -1.38, 46.84], [-6.14, -6.26, 46.79], [-7.06, 1.54, 45.32], [-3.37, -0.41, 45.32], [-6.14, -6.26, 43.79], [-1.53, -1.38, 43.77], [-4.3, -2.36, 43.79], [-3.37, -5.29, 43.77], [-2.45, -3.34, 42.26], [-4.3, -7.24, 42.26], [-5.22, 0.57, 40.73], [-4.3, -2.36, 40.71], [-1.53, -1.38, 40.73], [-7.98, -0.41, 40.71], [-7.06, 1.54, 39.2], [-3.37, -0.41, 39.2], [-7.98, -0.41, 37.67], [-1.53, -1.38, 37.65], [-4.3, -2.36, 37.67], [-5.22, 0.57, 37.65], [-2.45, -3.34, 36.14], [-4.3, -7.24, 36.14], [-5.22, 0.57, 34.61], [-4.3, -2.36, 34.59], [-1.53, -1.38, 34.61], [-6.14, -6.26, 34.59], [-7.06, 1.54, 33.08], [-3.37, -0.41, 33.08], [-6.15, -6.26, 31.61], [-1.52, -1.39, 31.47], [-9.84, -4.3, 31.59], [-5.23, 0.58, 31.54], [-2.44, -3.37, 30.01], [-4.3, -7.23, 30.07], [-5.36, 0.65, 28.4], [-4.2, -2.2, 28.57], [-1.33, -1.63, 27.85], [-6.18, -6.3, 28.67], [-3.26, -0.08, 26.8]], "relaxed_positions_A": [[-6.45, -3.79, 6.5], [-6.45, -3.62, 8.16], [-6.46, -1.89, 8.38], [-4.61, -3.92, 8.7], [-6.46, 0.0, 10.54], [-4.61, -2.02, 10.84], [-4.61, -0.29, 11.07], [-4.61, -0.13, 12.73], [-6.45, -2.08, 13.33], [-6.45, -2.25, 14.99], [-6.45, -0.08, 15.21], [-4.61, -1.95, 15.52], [-6.45, -1.95, 17.34], [-4.61, -3.82, 17.65], [-4.61, -1.65, 17.87], [-4.61, -1.82, 19.54], [-6.45, -3.77, 20.13], [-6.45, -3.61, 21.8], [-6.47, -1.85, 22.01], [-4.61, -3.84, 22.38], [-6.52, 0.0, 24.19], [-4.61, -2.0, 24.74], [-4.62, -0.18, 24.61], [-4.92, 0.16, 26.46], [-6.45, 0.11, 6.5], [-6.45, 0.28, 8.16], [-6.46, 2.02, 8.38], [-4.61, -0.02, 8.7], [-10.14, -3.9, 10.54], [-4.61, 1.88, 10.84], [-8.3, -4.19, 11.07], [-8.3, -4.04, 12.73], [-6.45, 1.82, 13.33], [-6.45, 1.65, 14.99], [-10.14, -3.98, 15.21], [-4.61, 1.95, 15.52], [-6.45, 1.95, 17.34], [-4.61, 0.08, 17.65], [-4.61, 2.25, 17.87], [-4.61, 2.08, 19.54], [-6.45, 0.13, 20.13], [-6.48, 0.29, 21.8], [-6.43, 2.06, 22.03], [-4.66, 0.02, 22.43], [-10.08, -3.82, 24.48], [-4.56, 1.91, 24.54], [-8.25, -4.15, 24.64], [-7.68, -3.95, 26.38], [-2.77, -3.79, 6.5], [-2.77, -3.62, 8.16], [-2.77, -1.89, 8.38], [-8.3, -0.02, 8.7], [-2.77, 0.0, 10.54], [-8.3, 1.88, 10.84], [-0.92, -0.29, 11.07], [-0.92, -0.13, 12.73], [-2.77, -2.08, 13.33], [-2.77, -2.25, 14.99], [-2.77, -0.08, 15.21], [-8.3, 1.95, 15.52], [-2.77, -1.95, 17.34], [-8.3, 0.08, 17.65], [-0.92, -1.65, 17.87], [-0.92, -1.82, 19.54], [-2.77, -3.77, 20.13], [-2.76, -3.59, 21.79], [-2.77, -1.84, 21.96], [-8.3, 0.06, 22.4], [-2.81, -0.04, 23.91], [-8.27, 2.1, 24.27], [-1.03, -0.02, 24.61], [-1.24, -0.27, 26.44], [-2.77, 0.11, 6.5], [-2.77, 0.28, 8.16], [-6.46, -5.79, 8.38], [-0.93, -0.02, 8.7], [-6.46, -3.9, 10.54], [-4.61, -5.92, 10.84], [-4.61, -4.19, 11.07], [-4.61, -4.04, 12.73], [-6.45, -5.99, 13.33], [-6.45, -6.15, 14.99], [-6.45, -3.98, 15.21], [-4.61, -5.85, 15.52], [-6.45, -5.85, 17.34], [-0.92, 0.08, 17.65], [-4.61, -5.55, 17.87], [-4.61, -5.72, 19.54], [-2.77, 0.13, 20.13], [-2.79, 0.31, 21.79], [-6.53, -5.73, 22.0], [-0.9, 0.13, 22.36], [-6.43, -3.82, 24.1], [-4.7, -5.91, 24.5], [-4.58, -4.01, 24.64], [-4.32, -4.25, 26.38], [-10.14, -3.79, 6.5], [-10.14, -3.62, 8.16], [-2.77, -5.79, 8.38], [-8.3, -3.92, 8.7], [-2.77, -3.9, 10.54], [-8.3, -2.02, 10.84], [-8.3, -0.29, 11.07], [-8.3, -0.13, 12.73], [-10.14, -2.08, 13.33], [-10.14, -2.25, 14.99], [-2.77, -3.98, 15.21], [-8.3, -1.95, 15.52], [-2.77, -5.85, 17.34], [-8.3, -3.82, 17.65], [-8.3, -1.65, 17.87], [-8.3, -1.82, 19.54], [-10.14, -3.77, 20.13], [-10.15, -3.61, 21.79], [-2.73, -5.76, 22.01], [-8.32, -3.81, 22.53], [-2.76, -3.83, 24.07], [-8.44, -1.59, 25.32], [-8.33, 0.15, 24.72], [-8.49, 0.83, 26.37], [-5.16, -4.33, 51.1], [-6.07, -6.27, 49.82], [-7.08, -3.31, 49.93], [-9.78, -4.34, 49.82], [-5.09, 0.51, 49.93], [-7.93, -5.3, 48.32], [-6.08, -1.4, 48.33], [-5.16, 0.55, 46.85], [-9.77, -4.33, 46.79], [-7.01, -3.35, 46.85], [-7.93, -0.43, 46.8], [-5.17, -4.33, 45.32], [-8.85, -2.38, 45.32], [-7.93, -0.43, 43.79], [-7.01, -3.36, 43.77], [-9.78, -4.33, 43.79], [-5.17, 0.55, 43.77], [-7.93, -5.31, 42.26], [-6.09, -1.4, 42.26], [-3.32, -5.31, 40.73], [-9.78, -4.33, 40.72], [-7.01, -3.36, 40.73], [-6.09, -6.28, 40.72], [-5.17, -4.33, 39.2], [-8.85, -2.38, 39.2], [-6.09, -6.28, 37.67], [-7.01, -3.36, 37.66], [-9.78, -4.33, 37.67], [-3.32, -5.31, 37.66], [-7.93, -5.31, 36.14], [-6.09, -1.4, 36.14], [-3.32, -5.31, 34.61], [-9.78, -4.33, 34.6], [-7.01, -3.36, 34.61], [-7.93, -0.43, 34.6], [-5.17, -4.33, 33.08], [-8.85, -2.38, 33.08], [-7.93, -0.44, 31.61], [-6.99, -3.36, 31.51], [-4.21, -2.39, 31.6], [-3.33, -5.31, 31.49], [-7.95, -5.28, 30.03], [-6.05, -1.43, 30.06], [-3.53, -5.1, 28.09], [-9.8, -4.21, 28.59], [-6.84, -3.54, 28.24], [-7.97, -0.66, 28.66], [-8.8, -2.39, 27.0], [-7.01, 1.53, 51.1], [-7.91, -0.41, 49.82], [-1.55, -1.36, 49.93], [-4.25, -2.39, 49.82], [-3.24, -5.34, 49.93], [-2.4, -3.35, 48.32], [-4.24, -7.25, 48.33], [-3.32, -5.3, 46.85], [-4.24, -2.38, 46.79], [-1.48, -1.4, 46.85], [-6.09, -6.28, 46.8], [-7.01, 1.52, 45.32], [-3.32, -0.43, 45.32], [-6.09, -6.28, 43.79], [-1.48, -1.4, 43.77], [-4.25, -2.38, 43.79], [-3.32, -5.31, 43.77], [-2.4, -3.36, 42.26], [-4.25, -7.26, 42.26], [-5.17, 0.55, 40.73], [-4.24, -2.38, 40.72], [-1.48, -1.4, 40.73], [-7.93, -0.43, 40.72], [-7.01, 1.52, 39.2], [-3.32, -0.43, 39.2], [-7.93, -0.43, 37.67], [-1.48, -1.4, 37.66], [-4.25, -2.38, 37.67], [-5.17, 0.55, 37.66], [-2.4, -3.36, 36.14], [-4.25, -7.26, 36.14], [-5.17, 0.55, 34.61], [-4.24, -2.38, 34.6], [-1.48, -1.4, 34.61], [-6.09, -6.28, 34.6], [-7.01, 1.52, 33.08], [-3.32, -0.43, 33.08], [-6.1, -6.29, 31.61], [-1.46, -1.41, 31.47], [-9.78, -4.31, 31.58], [-5.18, 0.56, 31.53], [-2.38, -3.39, 30.01], [-4.25, -7.24, 30.05], [-5.29, 0.63, 28.35], [-4.14, -2.23, 28.62], [-1.25, -1.71, 27.89], [-6.11, -6.33, 28.67], [-3.11, -0.04, 26.74]], "largest_force_eV_per_A": 0.058}, "notes_on_the_results": {"warnings": ["The slab of ScNiSb carries a field, by which its levels are put 0.21 eV higher at the interface than in its middle. The values are less sure for that.", "ScNiSb's bare levels, and so the dipole, are those of its partly filled plane, and may be far from a real surface's. So may the line-up, where the crystals hardly bond.", "The joined cell has next to no gap in r²SCAN, so the offsets depend on how the states there are filled.", "Another arrangement ties with the reported one, so its values could have come first.", "The comparison with measurements was made on an earlier build than this pair's runs, and wasn't repeated on theirs."]}, "run_times": ["structure search with the learned potential PET-MAD and D3 (216 atoms): 380 s on 16 vCPUs (Intel Xeon).", "r²SCAN+rVV10 potentials and edges of a bulk crystal in our DFT code, 2 runs (3 to 16 atoms): 5 to 6 s each on 16 vCPUs (AMD EPYC).", "HSE06 band edges of a bulk crystal in our DFT code, 2 runs (3 to 16 atoms): 13 to 17 s each on 16 vCPUs (AMD EPYC, Intel Xeon).", "r²SCAN+rVV10 relaxation of a slab in our DFT code, 3 runs (96 to 216 atoms): 86 to 2,003 s each on 16 vCPUs (AMD EPYC, Intel Xeon).", "r²SCAN+rVV10 single point of a slab in our DFT code (216 atoms): 433 s on 60 vCPUs (AMD EPYC).", "r²SCAN+rVV10 single point of a slab in our DFT code, 2 runs (96 to 120 atoms): 140 to 177 s each on 16 vCPUs (AMD EPYC).", "structure search with the learned potential PET-MAD and D3 (216 atoms): 649 s on 16 vCPUs (AMD EPYC).", "r²SCAN+rVV10 single point of a slab in our DFT code, 2 runs (216 atoms): 476 to 479 s each on 32 vCPUs (AMD EPYC, Intel Xeon).", "r²SCAN+rVV10 single point of a slab in our DFT code, 3 runs (96 to 120 atoms): 108 to 186 s each on 16 vCPUs (AMD EPYC, Intel Xeon).", "potentials and band edges of a bulk crystal in our DFT code, in r²SCAN+rVV10, 2 runs (3 to 16 atoms): 7 to 8 s each on 16 vCPUs (AMD EPYC).", "r²SCAN+rVV10 relaxation of a slab in our DFT code (216 atoms): 823 s on 32 vCPUs (Intel Xeon).", "r²SCAN+rVV10 relaxation of a slab in our DFT code (96 atoms): 104 s on 16 vCPUs (AMD EPYC).", "HSE06 band edges of MoO₃, at listed points and over the zone, in our DFT code (16 atoms): 18 s on 16 vCPUs (Intel Xeon).", "HSE06 band edges of ScNiSb, at listed points and over the zone, in our DFT code (3 atoms): 12 s on 16 vCPUs (Intel Xeon)."]}